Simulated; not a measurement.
{"property": "cleavage with guests", "host": "GaN", "host_structure": "wurtzite", "plane": "(1 0 -1 0)", "guest": "F between sites", "coverage": "1.51 per nm², which is 1 in 4 of the plane's own cells", "series": ["The cleavage of wurtzite GaN on (1 0 -1 0), with guests between sites, 1 in 4 cells", "The cleavage of wurtzite GaN on (1 0 -1 0), with F between sites"], "definition": "The guests lie in an ordered sheet at the cut. The work of separation is the energy to part the crystal at a cut, per unit area, and so is the sum of the two new faces' energies. The rigid one moves the two sides apart with no atom relaxed, and the traction is its slope with the opening. The relaxed work's change for each guest is the guest's energy on the new face less that in the crystal, which is the segregation energy in Rice and Wang's theory of embrittlement. A negative one weakens the crystal. The number of guests is fixed, as in a fast fracture, and every cell is neutral. The relaxed work takes them from their lowest form in the crystal to their lowest on a face, and the rigid one parts the crystal as it has relaxed around them. The rigid values are those of one cut. The cut one layer further along, or one that leaves the guests on the other half, can be weaker. Other defects of the same atoms in the crystal, such as a guest on a host atom's site, with that atom pushed out, weren't searched, and may be lower. The z axis is the plane's normal, so a slab's upper face is (1 0 -1 0).", "method": "r²SCAN in VASP 6.6.1 (a patched build), on 64 sites that are 11.0 Å thick, in a cell of 8.22 × 8.22 Å at 78°, with about 12.5 Å of vacuum once they're apart. The learned potential PET-MAD ranked the plane's cuts, of which r²SCAN's lowest was taken, and searched the clean faces for a reconstruction in this cell. It then relaxed the guest from a grid over the faces and from just under them, and from the crystal's empty spheres and bonds near the cut, in 263 relaxations. r²SCAN relaxed the lowest forms, and every value and structure here is DFT's. In the crystal the plane's lattice and the cell's lean were held, and its height relaxed on the coarser mesh, so the traction at no opening isn't quite zero. Moments were tried with the guest in the crystal and on a face. Proposed forms in which a layer peels off were left out, since in a metastable crystal they begin another phase. So were clean faces on which the search's heat or hard shakes had put an atom on another element's site, or sunk one metal below another, which takes diffusion. The slab's middle, with 16 of its atoms, was held as in the crystal. The rest was relaxed on 8 k-points, and the energy is on 15 k-points, with Gaussian smearing of 0.1 eV and, where its faces differ, a dipole correction. A relaxation had that only if the slab has a gap and its two vacuum levels differ by over 1 eV. The closed cell has the same points in the plane, and its cut was opened by lengthening its third vector, with fewer points along that as it opens. All values are from plane waves to 600 eV and the PAW datasets Ga_h, N_GW_new and F_GW_new. Stresses were corrected for the basis's Pulay stress. Moments, parallel on each face, were tried on the atoms that lose bonds, in the rigid cut and in any low slab with a gap under 0.6 eV. A magnetic state is given if it's over 4 meV lower, so where moments are just setting in, a traction can be too high by a few per cent of the peak. PBEsol and r²SCAN+rVV10 repeated the key energies, and the traction at r²SCAN's peak, as single points on its structures, strained to their own lattices, but for r²SCAN+rVV10, which is on r²SCAN's. HSE06 repeated the relaxed work on the unstrained structures and 4 k-points, with r²SCAN's change to the finer mesh added. The other functionals had the starting moments of r²SCAN's magnetic states, and tried no others. But where the guest's odd electron had no moment, HSE06 was also run with the cell's moment held at 1 μB, and the lower state is given. Holding it raised the closed cell by 0.05 eV. Bader's charges are from critic2. Neighbours are listed out to 2.38 Å, or to 1.22 times the nearest one's distance if that is more, and gaps are those on the k-mesh. There is no spin–orbit coupling, zero-point motion or temperature.", "known_errors": "Values of this sort haven't been checked against measurements. In a few tests, a finer k-mesh, a thicker slab or single points in a second code, our DFT code, moved a guest's change in the relaxed work by about 0.01 eV, or under 1% of its cell's work. A harder search of 9 random cases moved none by over 0.01 eV. Those forms are included, but a face, or a guest on a site, may have a lower one too. The changes in the rigid work and the traction depend far more on the guest's form, and on how it lies to the cut: with N in AlN, two equally low forms give the first as 0.0 and −1.0 eV. ", "change_in_the_relaxed_work_eV_per_guest": {"r2SCAN": -4.16, "PBEsol": -3.65, "r2SCAN+rVV10": -4.06, "HSE06": -4.83}, "agreement_on_that_change": "The methods agree on the sign. They span 1.18 eV, or 28% of their mean size.", "change_in_the_relaxed_work_percent": {"r2SCAN": -27.1, "PBEsol": -25.0, "r2SCAN+rVV10": -23.8, "HSE06": -32.6}, "change_in_the_rigid_work_eV_per_guest": {"r2SCAN": -1.61, "PBEsol": -1.53, "r2SCAN+rVV10": -1.54}, "change_in_the_peak_traction_percent": {"r2SCAN": -6.2, "PBEsol": -6.8, "r2SCAN+rVV10": -5.8}, "agreement_on_the_traction's_change": "The methods agree on the sign. They span 1 percentage points, or 16% of their mean size.", "relaxed_work_of_separation_J_per_m2": {"with_guests": {"r2SCAN": 2.71, "PBEsol": 2.66, "r2SCAN+rVV10": 3.14, "HSE06": 2.41}, "clean": {"r2SCAN": 3.71, "PBEsol": 3.55, "r2SCAN+rVV10": 4.13, "HSE06": 3.58}}, "peak_traction_GPa": {"with_guests": {"r2SCAN": 35.1, "PBEsol": 33.6, "r2SCAN+rVV10": 36.3}, "clean": {"r2SCAN": 37.4, "PBEsol": 36.0, "r2SCAN+rVV10": 38.6}}, "cut": {"bonds_broken_in_the_cell": "8 Ga–N of 1.95 Å", "outermost_atoms": "4 Ga + 4 N on both faces", "gap_between_its_atomic_planes_ang": 1.84}, "perfect_crystal_r2SCAN": {"space_group": "P6_3mc (186)", "conventional_cell_to_which_the_indices_refer": {"a_ang": 3.187, "c_ang": 5.192, "gamma": 120.0}, "gap_eV": 2.31, "atoms": [{"element": "Ga", "neighbours_ang": "4 N at 1.950", "bader_charge_e": 1.63}, {"element": "N", "neighbours_ang": "4 Ga at 1.950", "bader_charge_e": -1.63}]}, "guest_in_the_crystal_r2SCAN": {"distance_from_the_cut's_middle_ang": 0.01, "neighbours_ang": "3 Ga at 1.980, 3 N at 2.318", "bader_charge_e": -0.84, "expansion_along_the_normal_ang": 0.07, "gap_eV": 0.0, "starts_on_the_coarser_mesh": [{"start": "one of the search's", "ended": "as the one given"}, {"start": "a shake of the best", "energy_eV": 0.0}], "structure": {"cell_ang": [[6.375, -5.192, 0.0], [6.375, 5.192, 0.0], [0.0, 0.0, 11.109]], "atoms_ang": ["Ga -0.018 -0.024 0.910", "N 0.092 -2.042 0.968", "Ga 1.645 -2.637 1.875", "N 1.610 -4.588 1.868", "Ga 1.589 -0.018 3.706", "N 1.615 -1.973 3.713", "Ga 3.196 -2.606 4.645", "N 3.183 -4.563 4.648", "Ga 3.187 -0.010 6.460", "N 3.189 -1.965 6.484", "Ga 4.782 -2.599 7.420", "N 4.782 -4.554 7.406", "Ga 4.782 0.007 9.239", "N 4.782 -1.946 9.253", "Ga 6.394 -2.568 10.177", "N 6.443 -4.487 10.146", "Ga 3.180 0.004 0.925", "N 3.203 -1.951 0.926", "Ga 4.782 -2.586 1.871", "N 4.782 -4.506 1.932", "Ga 4.782 0.001 3.698", "N 4.782 -1.948 3.722", "Ga 6.368 -2.606 4.645", "N 6.381 -4.563 4.648", "Ga 6.377 -0.010 6.460", "N 6.375 -1.965 6.484", "Ga 7.977 -2.595 7.400", "N 7.981 -4.551 7.388", "Ga 7.956 0.021 9.238", "N 7.985 -1.932 9.237", "Ga 9.575 -2.593 10.179", "N 9.575 -4.559 10.180", "Ga 6.383 0.004 0.925", "N 6.361 -1.951 0.926", "Ga 7.919 -2.637 1.875", "N 7.954 -4.588 1.868", "Ga 7.975 -0.018 3.706", "N 7.949 -1.973 3.713", "Ga 9.558 -2.600 4.608", "N 9.561 -4.557 4.621", "Ga 9.564 -0.006 6.489", "N 9.557 -1.962 6.448", "Ga 11.157 -2.628 7.343", "N 11.157 -4.582 7.376", "Ga 11.157 -0.004 9.276", "N 11.157 -2.025 9.137", "Ga 12.738 -2.593 10.179", "N 12.738 -4.559 10.180", "Ga 9.582 -0.024 0.910", "N 9.472 -2.042 0.968", "Ga 11.157 -2.601 1.831", "N 11.157 -4.565 1.854", "Ga 11.157 0.003 3.721", "N 11.157 -1.961 3.690", "Ga 12.756 -2.600 4.608", "N 12.752 -4.557 4.621", "Ga 12.749 -0.006 6.489", "N 12.756 -1.962 6.448", "Ga 14.336 -2.595 7.400", "N 14.332 -4.551 7.388", "Ga 14.357 0.021 9.238", "N 14.328 -1.932 9.237", "Ga 15.919 -2.568 10.177", "N 15.870 -4.487 10.146", "F 11.157 -0.787 -0.011"]}}, "guest_on_a_face_r2SCAN": {"face": "upper", "height_over_the_host's_outermost_atom_ang": 1.73, "neighbours_ang": "1 Ga at 1.763", "bader_charge_e": -0.74, "moment_muB": 0.01, "slab_gap_eV": 0.98, "ionisation_energy_of_the_highest_filled_level_which_may_be_a_surface_state_eV": {"upper_face": 6.76, "lower_face": 5.83}, "moment_muB_per_cell": 1.0, "starts_on_the_coarser_mesh": [{"start": "one of the search's", "energy_eV": 0.46, "face": "upper", "height_over_the_host's_outermost_atom_ang": 1.67, "neighbours_ang": "1 Ga at 1.772"}, {"start": "one of the search's", "energy_eV": 0.81, "face": "upper", "height_over_the_host's_outermost_atom_ang": 1.43, "neighbours_ang": "2 Ga at 2.048"}, {"start": "one of the search's", "energy_eV": 0.46, "face": "upper", "height_over_the_host's_outermost_atom_ang": 1.67, "neighbours_ang": "1 Ga at 1.771"}, {"start": "a trial of moments", "ended": "as the one given"}, {"start": "a trial of moments", "energy_eV": 0.66, "face": "upper", "height_over_the_host's_outermost_atom_ang": 1.41, "neighbours_ang": "2 Ga at 2.047", "moment_muB": 0.0}, {"start": "a trial of moments", "energy_eV": 0.0}, {"start": "a shake of the best", "energy_eV": 0.0}], "structure": {"cell_ang": [[6.375, -5.192, 0.0], [6.375, 5.192, 0.0], [0.0, 0.0, 21.7]], "atoms_ang": ["Ga 0.000 -0.168 6.521", "N 0.000 -1.964 6.281", "Ga 1.594 -2.585 7.078", "N 1.594 -4.537 7.152", "Ga 1.595 -0.027 9.057", "N 1.594 -1.972 9.020", "Ga 3.188 -2.597 9.930", "N 3.188 -4.552 9.930", "Ga 3.188 -0.001 11.771", "N 3.188 -1.956 11.771", "Ga 4.769 -2.598 12.677", "N 4.775 -4.555 12.675", "Ga 4.782 0.000 14.633", "N 4.774 -1.946 14.547", "Ga 6.357 -2.754 15.192", "N 6.377 -4.554 15.425", "Ga 3.188 -0.167 6.522", "N 3.188 -1.964 6.280", "Ga 4.781 -2.585 7.078", "N 4.781 -4.537 7.152", "Ga 4.780 -0.027 9.057", "N 4.781 -1.972 9.020", "Ga 6.375 -2.597 9.930", "N 6.375 -4.552 9.930", "Ga 6.375 -0.001 11.771", "N 6.375 -1.956 11.771", "Ga 7.963 -2.631 12.641", "N 7.964 -4.570 12.679", "Ga 7.899 -0.006 14.561", "N 7.961 -1.941 14.550", "Ga 9.562 -2.765 15.158", "N 9.562 -4.549 15.387", "Ga 6.375 -0.168 6.521", "N 6.375 -1.964 6.281", "Ga 7.969 -2.586 7.079", "N 7.968 -4.537 7.154", "Ga 7.968 -0.026 9.054", "N 7.969 -1.971 9.021", "Ga 9.562 -2.597 9.930", "N 9.562 -4.552 9.930", "Ga 9.562 -0.001 11.771", "N 9.562 -1.956 11.771", "Ga 11.161 -2.631 12.641", "N 11.160 -4.570 12.679", "Ga 11.226 -0.006 14.561", "N 11.164 -1.941 14.550", "Ga 12.767 -2.754 15.192", "N 12.748 -4.554 15.425", "Ga 9.562 -0.168 6.521", "N 9.562 -1.965 6.281", "Ga 11.156 -2.586 7.079", "N 11.156 -4.537 7.154", "Ga 11.156 -0.026 9.054", "N 11.156 -1.971 9.021", "Ga 12.750 -2.597 9.930", "N 12.750 -4.552 9.930", "Ga 12.750 -0.001 11.771", "N 12.750 -1.956 11.771", "Ga 14.355 -2.598 12.677", "N 14.350 -4.555 12.675", "Ga 14.342 0.000 14.633", "N 14.351 -1.946 14.547", "Ga 15.937 -2.584 15.473", "N 15.937 -4.492 15.183", "F 3.188 -2.247 17.204"]}}, "clean_slab_r2SCAN": {"slab_gap_eV": 1.92, "ionisation_energy_of_the_highest_filled_level_which_may_be_a_surface_state_eV": 5.81, "largest_move_from_the_crystal's_sites_ang": 0.32}, "rigid_opening_with_guests_r2SCAN": {"columns": ["opening_ang", "energy_J_per_m2", "traction_GPa", "gap_eV", "largest_moment_muB"], "rows": ["0 | 0.0 | 0.09 | 0.0 | –", "0.25 | 0.473 | 31.0 | 0.0 | –", "0.45 | 1.14 | 35.1 | 0.0 | –", "0.65 | 1.82 | 32.1 | 0.0 | –", "0.9 | 2.549 | 25.8 | 0.0 | 0.1", "1.4 | 3.504 | 13.3 | 0.0 | 0.2", "2.2 | 4.116 | 3.9 | 0.0 | 0.29", "apart | 4.39 | – | 0.0 | 0.31"]}, "rigid_opening_clean_r2SCAN": {"columns": ["opening_ang", "energy_J_per_m2", "traction_GPa", "gap_eV"], "rows": ["0 | 0.0 | 0.19 | 2.31", "0.25 | 0.491 | 32.5 | 2.12", "0.45 | 1.204 | 37.4 | 1.92", "0.65 | 1.931 | 35.0 | 1.71", "0.9 | 2.73 | 28.5 | 1.45", "1.4 | 3.792 | 15.0 | 1.02", "2.2 | 4.479 | 4.8 | 0.72", "apart | 4.778 | – | 0.74"]}, "run_times": ["r²SCAN relaxation of the crystal, in VASP (4 atoms): 266 s on 16 vCPUs (AMD EPYC).", "a search of cuts and their faces on the learned potential PET-MAD (16 atoms): 116 s on 16 vCPUs (AMD EPYC).", "r²SCAN relaxation of a slab, in VASP (16 atoms): 957 s on 16 vCPUs (AMD EPYC).", "r²SCAN relaxation of a slab, from a shake, in VASP (16 atoms): 682 s on 16 vCPUs (AMD EPYC).", "a search of faces in a wider cell on the learned potential PET-MAD (64 atoms): 796 s on 16 vCPUs (AMD EPYC).", "r²SCAN relaxation of a slab, in VASP, 9 runs (64 to 65 atoms): 1,325 to 11,433 s each on 32 vCPUs (AMD EPYC).", "r²SCAN relaxation of a slab, from a shake, in VASP, 2 runs (64 to 65 atoms): 5,684 to 10,235 s each on 32 vCPUs (AMD EPYC).", "a search of a guest's sites on the learned potential PET-MAD (64 atoms): 471 s on 16 vCPUs (Intel Xeon).", "r²SCAN single point of the closed cell, in VASP, 5 runs (64 to 65 atoms): 371 to 1,823 s each on 32 vCPUs (AMD EPYC, Intel Xeon).", "r²SCAN single point of a slab, in VASP, 7 runs (64 to 65 atoms): 1,349 to 5,114 s each on 32 vCPUs (AMD EPYC, Intel Xeon).", "r²SCAN single point of a partly opened cut, in VASP, 12 runs (64 to 65 atoms): 931 to 5,514 s each on 32 vCPUs (AMD EPYC, Intel Xeon).", "PBEsol relaxation of the crystal, in VASP (4 atoms): 34 s on 16 vCPUs (AMD EPYC).", "PBEsol single point of the closed cell, in VASP, 2 runs (64 to 65 atoms): 658 to 745 s each on 32 vCPUs (AMD EPYC).", "PBEsol single point of a slab, in VASP, 4 runs (64 to 65 atoms): 1,044 to 3,189 s each on 32 vCPUs (AMD EPYC, Intel Xeon).", "PBEsol single point of a partly opened cut, in VASP, 2 runs (64 to 65 atoms): 596 to 614 s each on 32 vCPUs (AMD EPYC).", "r²SCAN+rVV10 single point of the closed cell, in VASP, 2 runs (64 to 65 atoms): 1,183 to 2,846 s each on 32 vCPUs (AMD EPYC, Intel Xeon).", "r²SCAN+rVV10 single point of a slab, in VASP, 4 runs (64 to 65 atoms): 1,398 to 4,138 s each on 32 vCPUs (AMD EPYC).", "r²SCAN+rVV10 single point of a partly opened cut, in VASP, 2 runs (64 to 65 atoms): 1,674 to 4,130 s each on 32 vCPUs (Intel Xeon).", "HSE06 single point of the closed cell, in VASP, 3 runs (64 to 65 atoms): 3,722 to 8,897 s each on 32 vCPUs (AMD EPYC, Intel Xeon).", "HSE06 single point of a slab, in VASP, 2 runs (64 to 65 atoms): 10,898 to 13,220 s each on 32 vCPUs (AMD EPYC, Intel Xeon).", "a search of a guest's sites under the faces on the learned potential PET-MAD (64 atoms): 55 s on 16 vCPUs (AMD EPYC).", "r²SCAN trial of moments, in VASP, 2 runs (65 atoms): 2,869 to 6,246 s each on 32 vCPUs (AMD EPYC).", "a search of a guest's sites in the crystal on the learned potential PET-MAD (64 atoms): 132 s on 16 vCPUs (Intel Xeon).", "r²SCAN relaxation of the crystal with its guest, in VASP, 2 runs (65 atoms): 1,237 to 1,365 s each on 32 vCPUs (AMD EPYC).", "r²SCAN relaxation of the crystal with its guest, from a shake, in VASP (65 atoms): 6,931 s on 32 vCPUs (AMD EPYC)."]}